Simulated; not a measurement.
{"series": "Pairs of F on a site of O with a defect on a site of Zr in polar Hf0.5Zr0.5O2 with its cations ordered, at the charge -1", "what_changes": "the partner", "about": "These values are gathered from the members' own records, and the series may have further members that aren't given here. A pair of members is compared in the methods that have both. The methods disagree on it if two put it in opposite orders, each by more than any stated margin, and it's otherwise too close to tell if one is within that margin. Signs are counted likewise. A percentage is null where the mean size is within the margin. Agreement between methods doesn't show that they're right.", "quantities": [{"quantity": "the relaxation volume with the Fermi level tied to the valence band's edge, in Å³", "methods_and_checks": ["Plane-wave PAW DFT, from supercells' stresses, with each method on its own lattice. Against measurements, and as a share of their mean size, HSE06 missed the volumes of 12 dopants in Si, Ge, GaAs and diamond by 20% on average, the pressure shifts of 16 levels in Si, Ge, GaAs and InP by 19%, and the traceless dipoles of 6 defects in Si and diamond by 26%, with every clear sign right. Most of those levels' shifts are largely the band's own. No other host was checked, and so no oxide or nitride."], "members": [{"member": "Al on a site of Zr", "HSE06": 0.2, "DD-r²SCAN": 0.0, "r²SCAN": -0.2}, {"member": "a vacancy of Zr", "HSE06": 4.8, "DD-r²SCAN": 4.6, "r²SCAN": 4.3}], "agreement": {"margin": 0.7, "all methods": {"on_each_member's_sign": {"agree": 1, "disagree": 0, "too_close_to_tell": 1}, "on_each_pair's_order": {"agree": 1, "disagree": 0}}, "DD-r²SCAN against HSE06": {"on_each_member's_sign": {"agree": 1, "disagree": 0, "too_close_to_tell": 1}, "on_each_pair's_order": {"agree": 1, "disagree": 0}, "mean_difference": -0.2, "mean_absolute_difference_as_percent_of_the_mean_size": 8.0, "mean_absolute_difference_in_changes_between_members_as_percent_of_their_mean_size": 0.0}, "r²SCAN against HSE06": {"on_each_member's_sign": {"agree": 1, "disagree": 0, "too_close_to_tell": 1}, "on_each_pair's_order": {"agree": 1, "disagree": 0}, "mean_difference": -0.45, "mean_absolute_difference_as_percent_of_the_mean_size": 18.0, "mean_absolute_difference_in_changes_between_members_as_percent_of_their_mean_size": 2.2}}}]}